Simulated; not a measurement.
{"material": "amorphous As₄₇S₄₁.₃Se₁₁.₇", "family": "chalcogenide glasses", "design": {"Ge": 0, "As": 47, "Sb": 0, "Si": 0, "Ga": 0, "chalcogens": {"S": 78, "Se": 22}}, "nominal_atomic_percent": {"As": 47, "S": 41.34, "Se": 11.66}, "method": "One small cell of this glass, which a learned potential quenched from the melt. r²SCAN-D3 in the DFT code relaxed the atoms without spin, in a cell whose volume the potential had set, and HSE06 was run on the result. A gap lies between a cell's highest filled and lowest empty levels at Γ. The gap without tail states leaves about four orbitals per hundred atoms out of each band. The formation energy is from the elements' crystals, with no correction. The quench is many orders of magnitude faster than any real melt's, and the glass has no hydrogen or pores, so a deposited film may be denser or lighter. This composition may crystallise or unmix when it is really melted. In tests r²SCAN-D3 lowered the potential's resting cells by 20 to 75 meV/atom, so the potential's structures are approximate.", "check_against_measurements": "None of these values has been checked against measurements.", "atoms_in_the_cell": {"As": 38, "S": 33, "Se": 9}, "shows_crystalline_order": false, "formation_energy_ev_per_atom": -0.051, "r2scan_gap_ev": 1.421, "r2scan_gap_without_tail_states_ev": 1.901, "hse06_gap_ev": 1.944, "hse06_gap_without_tail_states_ev": 2.445, "relaxation": {"converged": true, "steps": 24, "energy_change_ev": -1.854, "largest_force_left_ev_per_angstrom": 0.045}, "structure_from_the_learned_potential": {"cubic_cell_side_angstrom": 13.093, "positions_angstrom": {"As": [[12.734, 8.412, 5.459], [6.979, 7.346, 2.391], [4.26, 11.526, 9.019], [10.771, 9.61, 10.647], [3.137, 5.364, 0.009], [4.98, 8.019, 11.211], [10.796, 5.127, 1.246], [11.71, 0.521, 7.449], [9.868, 3.568, 8.92], [2.197, 8.44, 9.008], [3.35, 9.87, 10.687], [3.475, 12.296, 2.111], [10.39, 1.645, 0.11], [7.599, 10.032, 10.49], [1.036, 0.37, 8.356], [0.337, 10.59, 6.698], [0.945, 6.108, 1.072], [6.632, 12.882, 2.637], [2.838, 4.175, 3.37], [7.974, 4.416, 3.309], [11.378, 8.173, 12.674], [9.593, 3.94, 12.465], [6.908, 1.856, 1.207], [5.4, 5.313, 5.282], [5.337, 2.102, 8.108], [1.994, 5.167, 10.842], [2.431, 9.468, 3.131], [5.101, 8.551, 5.101], [0.811, 2.557, 5.754], [7.697, 4.926, 8.819], [4.718, 3.378, 10.208], [10.466, 9.366, 2.395], [9.449, 12.027, 4.34], [7.065, 0.878, 9.484], [3.085, 1.656, 0.645], [6.583, 11.931, 6.375], [0.359, 2.122, 11.364], [11.607, 6.571, 7.9]], "S": [[12.829, 4.177, 0.921], [3.791, 5.314, 9.422], [1.373, 5.934, 3.284], [12.206, 9.734, 0.973], [8.067, 0.742, 4.105], [4.459, 10.202, 2.461], [10.848, 4.558, 7.123], [4.688, 0.403, 3.622], [7.95, 10.542, 5.224], [9.412, 8.186, 0.766], [4.85, 6.837, 3.467], [5.156, 1.59, 12.879], [3.29, 4.527, 5.567], [5.709, 12.432, 10.516], [8.3, 0.819, 12.839], [1.697, 11.611, 3.356], [6.778, 4.18, 10.76], [8.357, 6.561, 4.005], [11.343, 11.415, 7.057], [9.346, 11.331, 2.173], [9.329, 11.111, 11.522], [6.46, 9.313, 12.315], [0.829, 2.477, 9.154], [2.223, 0.924, 6.526], [2.89, 8.954, 5.315], [6.897, 3.469, 7.232], [1.397, 2.437, 3.576], [0.449, 9.863, 8.83], [0.451, 6.682, 6.71], [5.3, 7.011, 6.748], [10.105, 3.687, 2.835], [12.146, 1.153, 5.343], [3.94, 7.461, 0.072]], "Se": [[8.319, 12.737, 7.87], [7.054, 5.252, 1.218], [10.556, 8.128, 6.389], [8.995, 8.134, 9.959], [2.082, 0.492, 11.908], [11.029, 4.687, 10.718], [5.685, 10.118, 7.714], [11.453, 0.739, 11.222], [0.951, 7.298, 10.72]]}}, "structure_relaxed_by_dft": {"cubic_cell_side_angstrom": 13.093, "positions_angstrom": {"As": [[12.171, 8.205, 5.318], [7.011, 7.482, 2.625], [4.344, 11.111, 8.688], [10.965, 9.761, 10.957], [3.145, 5.443, 13.087], [4.997, 7.863, 11.182], [10.782, 5.264, 0.976], [11.812, 0.317, 7.464], [9.632, 3.439, 8.931], [2.197, 8.095, 8.741], [3.352, 9.592, 10.39], [3.685, 12.612, 2.032], [10.414, 1.659, 0.042], [7.793, 9.433, 10.597], [1.12, 0.123, 8.303], [0.23, 10.251, 6.419], [0.999, 6.27, 1.07], [6.696, 0.277, 2.63], [2.768, 4.212, 3.366], [7.96, 4.45, 2.925], [11.429, 8.638, 0.082], [9.66, 3.929, 12.311], [6.871, 2.051, 0.916], [5.432, 5.268, 5.211], [5.239, 2.025, 8.131], [1.888, 4.945, 10.928], [2.662, 9.721, 3.276], [5.15, 8.607, 5.147], [0.863, 2.412, 5.756], [7.517, 4.862, 9.087], [4.478, 3.193, 10.217], [10.794, 10.126, 2.802], [9.413, 12.704, 4.686], [6.878, 0.689, 9.522], [3.013, 1.49, 0.656], [6.569, 11.935, 6.315], [0.308, 1.881, 11.388], [11.321, 6.477, 7.94]], "S": [[12.854, 4.422, 0.594], [3.534, 5.08, 9.361], [1.404, 6.042, 3.265], [12.551, 10.153, 1.408], [7.971, 1.299, 4.194], [4.768, 9.996, 2.806], [10.452, 4.485, 7.123], [4.724, 0.996, 3.456], [7.948, 10.942, 4.837], [9.526, 9.06, 1.221], [4.881, 6.806, 3.49], [5.138, 1.164, 12.794], [3.276, 4.517, 5.536], [5.619, 12.065, 10.3], [8.344, 0.747, 12.861], [1.922, 11.949, 3.23], [6.518, 3.894, 10.866], [8.378, 6.399, 4.06], [11.373, 11.226, 7.0], [10.13, 12.289, 2.576], [9.152, 11.043, 11.38], [6.472, 9.107, 12.4], [0.991, 2.191, 9.257], [2.23, 0.695, 6.488], [3.024, 9.206, 5.563], [6.726, 3.512, 7.394], [1.348, 2.441, 3.558], [0.481, 9.565, 8.563], [0.003, 6.524, 6.512], [5.412, 6.852, 6.757], [10.045, 3.706, 2.51], [12.15, 1.107, 5.381], [3.63, 7.642, 12.965]], "Se": [[8.247, 12.801, 7.824], [7.279, 5.755, 0.968], [10.161, 8.155, 6.634], [9.599, 7.747, 10.789], [1.789, 0.123, 12.201], [11.168, 4.386, 10.55], [6.101, 9.878, 7.531], [11.322, 0.656, 11.085], [0.778, 6.99, 10.396]]}}, "run_times": ["a learned potential's quench at 0.5 K/ps in LAMMPS, 4 melts to a run, 4 runs (399 to 401 atoms): 5,208 to 6,816 s each on 4 vCPUs (AMD EPYC).", "a learned potential's quench of 6 small cells in LAMMPS (80 atoms): 192 s on 4 vCPUs (AMD EPYC).", "r²SCAN-D3 relaxation, 6 runs (80 to 82 atoms): 123 to 288 s each on 16 vCPUs (AMD EPYC, Intel Xeon).", "r²SCAN-D3 single point, 6 runs (80 to 82 atoms): 14 to 22 s each on 16 vCPUs (Intel Xeon).", "HSE06 single point, 6 runs (80 to 82 atoms): 34 to 55 s each on 16 vCPUs (Intel Xeon)."]}